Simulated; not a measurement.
{"material": "Pcca BiGaO₃(001) on Fm-3m MgS(100)", "family": "junctions of semiconductors and insulators", "design": {"substrate": "MgS", "film": "BiGaO3", "fit": 1}, "method": "One abrupt interface between two stoichiometric slabs in vacuum, at 0 K, with the film strained to the substrate. Each crystal was relaxed beforehand in r²SCAN+rVV10 in VASP. The learned potential PET-MAD ranked its faces and endings, and with D3 chose the arrangement, and but for a ferromagnet set the film's thinning and inner displacements and each slab's far face, which DFT holds as they are. r²SCAN+rVV10 in our DFT code (PAW, 480 eV, dipole correction) relaxed up to 6 Å on each side of the interface, and the same atoms of each slab alone, for up to three pairs of endings. The values are those of the pair with the highest work of separation less what its two cuts cost in the potential. Band edges are those of the unstrained bulk crystals in HSE06, plus any spin–orbit shift from r²SCAN in VASP, lined up by the atoms' potentials in each slab's middle, and followed to the interface along any field there.", "check_against_measurements": {"summary": "The valence offsets were compared with published measurements on 103 pairs, whatever face was measured, and the conduction offsets on 40, many of them derived from measured gaps. They were 0.91 and 0.93 eV off (root mean square). Half of the valence offsets were within 0.38 eV, but 19 missed by over 1 eV, and the worst by 3.9 eV. Sorted afterwards, those with a face that is said to be made neutral by a partly filled plane, or with a warning of a field, did no better than predicting no change, and those with a gap of over 6 eV were about 1.2 eV off. The work and the dipole are unchecked. About a fifth of the library was added after this comparison: most of its magnets, ordered alloys and semimetals, every crystal of over 24 atoms, and those with Pr, Nd or a noble gas.", "properties": {"valence offset": {"bar": "missed, with a mean error in a change of 0.92 eV, against a bar of 0.35 and 1.76 for predicting no change", "least_change_taken_as_resolved": "0.95 eV"}, "conduction offset": {"bar": "missed, with a mean error in a change of 0.70 eV, against a bar of 0.35 and 1.42 for predicting no change", "least_change_taken_as_resolved": "0.95 eV"}}}, "known_limit": "An outer plane is only partly filled on BiGaO₃(001) (which keeps O of a plane of O₂). Such a face's bare levels may be far from a real surface's, and so may the line-up where the crystals hardly bond. The comparison with measurements didn't count these among its partly filled polar planes. Our DFT code often warns that a k-mesh, which is shifted off Γ, lacks the crystal's symmetry. For 107 bulk crystals with that warning, the HSE06 gaps were within 0.1 eV of VASP's. Its effect on the slabs is untested.", "warnings": ["Nothing tests whether the two crystals would react, or whether this interface could be grown. Other faces, endings or oxygen contents can give very different values."], "substrate": {"formula": "MgS", "space_group": "Fm-3m", "lattice_lengths_A": [5.18, 5.18, 5.18], "face": "(100)", "cells_in_the_ending": 1, "outer_planes_before_relaxing": "MgS, MgS at 2.6 Å", "hse06_gap_eV": 3.83, "spin_orbit_coupling_included": false, "bare_ionisation_energy_eV": 5.99, "bare_electron_affinity_eV": 2.16}, "film": {"formula": "BiGaO3", "space_group": "Pcca", "lattice_lengths_A": [5.413, 5.143, 9.878], "face": "(001)", "cells_in_the_ending": 1, "outer_planes_before_relaxing": "O, BiGa at 1.2 Å, O₂ at 2.0 Å, O₂ at 3.0 Å", "hse06_gap_eV": 2.94, "spin_orbit_coupling_included": true, "bare_ionisation_energy_eV": 7.04, "bare_electron_affinity_eV": 4.1}, "fit": "1 cell of BiGaO₃(001) on 2 of MgS(100), with [100] along [001], in 26.8 Å² and 68 atoms; the film is strained by +0.7% and −4.3% in the plane and +1.7% along its normal", "values": {"valence_offset_eV": -1.0, "conduction_offset_eV": -1.9, "work_of_separation_J_per_m2": 0.99, "shortest_distance_across_A": 1.98, "interface_dipole_eV": 0.04, "alignment": "staggered (type II), with the lower conduction edge in BiGaO₃ and the higher valence edge in MgS"}, "standard_errors": {}, "definitions": {"valence_offset_eV": "The film's valence edge less the substrate's.", "conduction_offset_eV": "The film's conduction edge less the substrate's.", "work_of_separation_J_per_m2": "The energy to part the interface into two relaxed slabs, with the film still strained.", "shortest_distance_across_A": "The shortest distance between an atom of the substrate and one of the film.", "interface_dipole_eV": "How far joining raises the film's levels against the substrate's, from where a common vacuum level puts them."}, "search": ["the learned potential PET-MAD, with D3's dispersion, relaxed 32 placings, and has a work of separation of 1.00 J/m² for this one", "MgS ends, before relaxing and in one cell of its face, in MgS, MgS at 2.6 Å", "BiGaO₃ ends, before relaxing and in one cell of its face, in O, BiGa at 1.2 Å, O₂ at 2.0 Å, O₂ at 3.0 Å"], "other_endings": [], "bonding": "shortest distance across 1.98 Å (O–Mg, the film's atom first); contacts within 1.17 times their covalent radii and 0.7 Å of both atoms' shortest: O–Mg 3.7 per nm² at 1.98 Å", "structure": {"cell_A": [[3.663, 3.663, 0.0], [-3.663, 3.663, 0.0], [0.0, 0.0, 51.2]], "symbols": "Mg S Mg S Mg S Mg S Mg S Mg S Mg S Mg S Mg S Mg S Mg S Mg S Mg S Mg S O Ga Bi O O O O Bi Ga O O Ga Bi O O O O Bi Ga O O Ga Bi O O O O Bi Ga O O Ga Bi O O O O Bi Ga O", "substrate_atoms": 28, "positions_from_the_learned_potential_A": [[3.66, 3.66, 7.08], [-1.83, 5.49, 6.89], [-1.83, 5.49, 9.5], [-0.0, 3.66, 9.58], [0.0, 0.0, 12.15], [1.83, 1.83, 12.15], [1.83, 1.83, 14.74], [-0.0, 3.66, 14.74], [0.0, 0.0, 17.33], [1.83, 1.83, 17.33], [-1.82, 5.5, 19.95], [0.0, 0.01, 19.87], [0.02, 0.05, 22.31], [-1.8, 5.51, 22.55], [-0.0, 3.66, 7.08], [1.83, 5.49, 6.89], [1.83, 5.49, 9.5], [-0.0, 7.32, 9.58], [0.0, 3.66, 12.15], [-1.83, 1.83, 12.15], [1.83, 5.49, 14.74], [3.66, 3.66, 14.74], [0.0, 3.66, 17.33], [1.83, 5.49, 17.33], [1.82, 5.5, 19.97], [-0.0, 3.66, 19.92], [-0.01, 3.62, 22.6], [1.8, 5.49, 22.57], [2.76, 4.36, 44.31], [1.59, 4.18, 42.95], [-2.73, 4.09, 43.32], [0.39, 5.53, 42.67], [1.21, 2.49, 42.3], [-0.59, 0.67, 41.67], [-1.46, 3.7, 41.17], [-0.8, 5.72, 40.83], [-0.74, 2.14, 40.54], [1.5, 5.18, 39.47], [0.71, 2.33, 39.41], [1.1, 3.79, 38.3], [-2.57, 3.79, 38.09], [-0.45, 4.2, 37.41], [2.65, 3.38, 37.4], [0.82, 1.55, 36.45], [-2.29, 2.37, 36.44], [-0.73, 5.62, 35.76], [-0.73, 1.96, 35.55], [2.53, 4.19, 34.41], [-0.33, 3.38, 34.41], [1.1, 3.79, 33.28], [-2.56, 3.8, 33.07], [0.68, 5.35, 32.4], [1.51, 2.24, 32.38], [-0.32, 0.41, 31.43], [-1.15, 3.52, 31.41], [-0.73, 5.63, 30.73], [-0.73, 1.96, 30.53], [1.48, 5.24, 29.41], [0.65, 2.35, 29.34], [1.27, 3.79, 28.29], [-2.45, 3.72, 28.02], [-0.2, 3.94, 27.16], [2.83, 3.08, 27.64], [1.0, 1.25, 26.16], [-2.05, 2.09, 26.53], [-0.47, 5.54, 25.52], [-0.36, 2.44, 25.9], [-0.08, 3.64, 24.58]], "relaxed_positions_A": [[3.66, 3.66, 7.08], [-1.83, 5.49, 6.89], [-1.83, 5.49, 9.5], [-0.0, 3.66, 9.58], [0.0, 0.0, 12.15], [1.83, 1.83, 12.15], [1.83, 1.83, 14.74], [0.0, 3.66, 14.74], [0.0, 0.0, 17.33], [1.83, 1.83, 17.33], [-1.82, 5.5, 19.94], [0.0, 0.01, 19.89], [0.01, 0.04, 22.33], [-1.81, 5.5, 22.56], [-0.0, 3.66, 7.08], [1.83, 5.49, 6.89], [1.83, 5.49, 9.5], [-0.0, 7.32, 9.58], [0.0, 3.66, 12.15], [-1.83, 1.83, 12.15], [1.83, 5.49, 14.74], [3.66, 3.66, 14.74], [0.0, 3.66, 17.33], [1.83, 5.49, 17.33], [1.82, 5.49, 19.97], [-0.0, 3.65, 19.94], [-0.01, 3.61, 22.59], [1.8, 5.48, 22.61], [2.76, 4.37, 44.3], [1.58, 4.2, 42.94], [-2.73, 4.1, 43.31], [0.39, 5.54, 42.66], [1.21, 2.5, 42.3], [-0.59, 0.69, 41.67], [-1.46, 3.71, 41.16], [-0.81, 5.74, 40.82], [-0.74, 2.15, 40.53], [1.49, 5.19, 39.46], [0.71, 2.35, 39.4], [1.09, 3.8, 38.3], [-2.57, 3.81, 38.09], [-0.46, 4.22, 37.4], [2.64, 3.4, 37.39], [0.81, 1.57, 36.44], [-2.29, 2.39, 36.43], [-0.74, 5.63, 35.75], [-0.74, 1.97, 35.54], [2.53, 4.21, 34.41], [-0.33, 3.4, 34.4], [1.1, 3.81, 33.27], [-2.57, 3.81, 33.06], [0.67, 5.36, 32.39], [1.51, 2.26, 32.37], [-0.33, 0.43, 31.42], [-1.16, 3.53, 31.4], [-0.74, 5.64, 30.72], [-0.73, 1.98, 30.52], [1.48, 5.25, 29.4], [0.66, 2.37, 29.36], [1.27, 3.8, 28.29], [-2.45, 3.73, 28.0], [-0.19, 3.93, 27.15], [2.84, 3.09, 27.65], [1.01, 1.25, 26.15], [-2.04, 2.09, 26.53], [-0.46, 5.53, 25.51], [-0.35, 2.44, 25.9], [-0.07, 3.64, 24.57]], "largest_force_eV_per_A": 0.014}, "run_times": ["structure search with the learned potential PET-MAD and D3 (68 atoms): 143 s on 16 vCPUs (AMD EPYC).", "r²SCAN+rVV10 potentials and edges of a bulk crystal in our DFT code, 2 runs (2 to 20 atoms): 3 to 7 s each on 16 vCPUs (AMD EPYC).", "HSE06 band edges of a bulk crystal in our DFT code (2 atoms): 4 s on 16 vCPUs (AMD EPYC).", "HSE06 band edges of a bulk crystal in our DFT code (20 atoms): 26 s on 60 vCPUs (AMD EPYC).", "r²SCAN+rVV10 relaxation of a slab in our DFT code, 3 runs (28 to 68 atoms): 18 to 226 s each on 16 vCPUs (AMD EPYC).", "r²SCAN+rVV10 single point of a slab in our DFT code, 3 runs (28 to 68 atoms): 8 to 26 s each on 16 vCPUs (AMD EPYC)."]}